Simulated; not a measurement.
{"formula": "Sr3Mo2N6", "space_group": "Imm2", "property": "infrared spectrum", "method": {"name": "r²SCAN, from the harmonic vibrations at Γ and the Born charges", "program": "dft", "known_error": "In our tests of r²SCAN on 200 measured infrared and Raman lines of 41 crystals, half of the frequencies were within 1.6% and nine in ten within 7%, soft ones worst, but no intensity was compared with a measurement."}, "notes": ["By symmetry, the optical modes are 5A2, seen in Raman spectra alone; and 10A1 + 5B1 + 10B2, seen in both Raman and infrared spectra.", "Only a few kinds of bond are examined in naming a mode's motion, so it may also stretch others.", "The lines are at their harmonic, transverse frequencies. Stability away from Γ wasn't calculated. Intensities are areas, averaged over directions and for a mole of the formula as it's written. A relative one has the largest as 100, and is null where symmetry forbids the line. Brackets give the direction of the field that is absorbed. Only the main shares of the kinetic energy are given.", "The remaining notes are on the crystal's structure and ground state.", "The gap in r²SCAN is typically 20 to 30% too narrow, by our tests."], "caution": "The crystal's structure or ground state is in some doubt; see the notes after the results.", "values": {"infrared_active_lines": 25, "strongest_line_cm-1": 519, "its_intensity_km_per_mol": 7109, "total_intensity_km_per_mol": 16876, "highest_polar_longitudinal_frequency_cm-1": 921, "lines": [{"frequency_cm-1": 56, "symmetry": "A2", "relative_intensity": null, "raman_active": true, "kinetic_energy": "Sr 43%, Mo 41%, N 16%"}, {"frequency_cm-1": 78, "symmetry": "B2 (∥ b)", "relative_intensity": 0, "raman_active": true, "kinetic_energy": "Mo 41%, Sr 40%, N 19%"}, {"frequency_cm-1": 115, "symmetry": "B1 (∥ a)", "relative_intensity": 0, "raman_active": true, "kinetic_energy": "Sr 99%"}, {"frequency_cm-1": 119, "symmetry": "A1 (∥ c)", "relative_intensity": 0, "raman_active": true, "kinetic_energy": "Sr 99%"}, {"frequency_cm-1": 145, "symmetry": "A2", "relative_intensity": null, "raman_active": true, "kinetic_energy": "Sr 57%, Mo 32%"}, {"frequency_cm-1": 152, "symmetry": "A1 (∥ c)", "relative_intensity": 1, "raman_active": true, "kinetic_energy": "Sr 62%, Mo 26%"}, {"frequency_cm-1": 153, "symmetry": "B1 (∥ a)", "relative_intensity": 2, "raman_active": true, "kinetic_energy": "Sr 51%, Mo 38%"}, {"frequency_cm-1": 157, "symmetry": "B2 (∥ b)", "relative_intensity": 1, "raman_active": true, "kinetic_energy": "Sr 64%, Mo 18%, N 18%"}, {"frequency_cm-1": 166, "symmetry": "A1 (∥ c)", "relative_intensity": 5, "raman_active": true, "kinetic_energy": "Mo 50%, Sr 31%, N 19%"}, {"frequency_cm-1": 166, "symmetry": "B2 (∥ b)", "relative_intensity": 5, "raman_active": true, "kinetic_energy": "Sr 49%, Mo 32%, N 19%"}, {"frequency_cm-1": 171, "symmetry": "A1 (∥ c)", "relative_intensity": 2, "raman_active": true, "kinetic_energy": "Sr 52%, Mo 31%, N 17%"}, {"frequency_cm-1": 186, "symmetry": "B2 (∥ b)", "relative_intensity": 0, "raman_active": true, "kinetic_energy": "Sr 89%"}, {"frequency_cm-1": 250, "symmetry": "B2 (∥ b)", "relative_intensity": 0, "raman_active": true, "kinetic_energy": "N 89%"}, {"frequency_cm-1": 252, "symmetry": "A1 (∥ c)", "relative_intensity": 0, "raman_active": true, "kinetic_energy": "N 92%"}, {"frequency_cm-1": 308, "symmetry": "B1 (∥ a)", "relative_intensity": 1, "raman_active": true, "kinetic_energy": "N 92%"}, {"frequency_cm-1": 317, "symmetry": "A2", "relative_intensity": null, "raman_active": true, "kinetic_energy": "N 94%"}, {"frequency_cm-1": 377, "symmetry": "A2", "relative_intensity": null, "raman_active": true, "kinetic_energy": "N 86%"}, {"frequency_cm-1": 379, "symmetry": "B1 (∥ a)", "relative_intensity": 35, "raman_active": true, "kinetic_energy": "N 86%"}, {"frequency_cm-1": 394, "symmetry": "B2 (∥ b)", "relative_intensity": 0, "raman_active": true, "kinetic_energy": "N 79%, Mo 20%"}, {"frequency_cm-1": 396, "symmetry": "A1 (∥ c)", "relative_intensity": 6, "raman_active": true, "kinetic_energy": "N 81%, Mo 18%"}, {"frequency_cm-1": 415, "symmetry": "B2 (∥ b)", "relative_intensity": 2, "raman_active": true, "kinetic_energy": "N 92%"}, {"frequency_cm-1": 428, "symmetry": "A1 (∥ c)", "relative_intensity": 0, "raman_active": true, "kinetic_energy": "N 96%"}, {"frequency_cm-1": 502, "symmetry": "A2", "relative_intensity": null, "raman_active": true, "kinetic_energy": "N 94%", "motion": "stretches Mo–N"}, {"frequency_cm-1": 519, "symmetry": "B1 (∥ a)", "relative_intensity": 100, "raman_active": true, "kinetic_energy": "N 94%", "motion": "stretches Mo–N"}, {"frequency_cm-1": 537, "symmetry": "B2 (∥ b)", "relative_intensity": 5, "raman_active": true, "kinetic_energy": "N 83%, Mo 16%"}, {"frequency_cm-1": 561, "symmetry": "A1 (∥ c)", "relative_intensity": 11, "raman_active": true, "kinetic_energy": "N 88%"}, {"frequency_cm-1": 769, "symmetry": "B2 (∥ b)", "relative_intensity": 20, "raman_active": true, "kinetic_energy": "N 87%", "motion": "stretches Mo–N"}, {"frequency_cm-1": 808, "symmetry": "A1 (∥ c)", "relative_intensity": 29, "raman_active": true, "kinetic_energy": "N 87%", "motion": "stretches Mo–N"}, {"frequency_cm-1": 891, "symmetry": "B2 (∥ b)", "relative_intensity": 8, "raman_active": true, "kinetic_energy": "N 93%", "motion": "stretches Mo–N"}, {"frequency_cm-1": 908, "symmetry": "A1 (∥ c)", "relative_intensity": 2, "raman_active": true, "kinetic_energy": "N 92%", "motion": "stretches Mo–N"}]}, "structure": {"cell": {"a": 3.575, "b": 20.623, "c": 4.77}, "sites": [["Sr", "2a", 0, 0, 0], ["Sr", "4d", 0, 0.1836, 0.0738], ["Mo", "4d", 0, 0.3939, 0.0537], ["N", "4d", 0, 0.0765, 0.439], ["N", "4d", 0, 0.3074, 0.9941], ["N", "4d", 0, 0.4054, 0.4257]], "relaxed_in": "r²SCAN", "starting_structure": "a guess, made by putting other elements into another crystal's structure, and relaxing or resizing it with learned potentials"}, "ground_state": {"method": "r²SCAN", "program": "dft", "energy_above_hull_meV_per_atom": 0, "magnetic_order": "none"}, "notes_on_the_results": {"notes": ["The Born charges, as means over directions and each element's atoms, are 2.50 for Sr, 4.77 for Mo and −2.84 for N. A line's dipole needn't follow from the mean Born charges, since their principal values run from 1.97 to 3.80 for Sr, from 2.06 to 7.73 for Mo and from −7.36 to −1.42 for N.", "The remaining notes are on the crystal's structure and ground state.", "The crystal's relaxation moved far from the starting structure.", "The crystal's relaxation began in space group C2 with 11 atoms in the primitive cell, and ended within 0.03 Å of the higher symmetry of space group Imm2."]}, "run_times": {"this_property": ["r²SCAN DFPT Γ-point phonons, permittivity and Born charges with their ground state (11 atoms, 80 k-points, further k-points of its own for the field's response): 32 s on 16 vCPUs (AMD EPYC)."]}}